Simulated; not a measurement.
{"property": "local vibrational modes of a defect", "host": "wurtzite ZnO", "formula": "ZnO", "defect": "Si on a site of Zn paired with a vacancy of Zn", "symbol": "Si_Zn–v_Zn", "charge": "0", "space_group_of_the_host": "P6_3mc", "series": ["Local modes of Si on a site of Zn paired with another defect, in wurtzite ZnO", "Local modes of Si_Zn–v_Zn in wurtzite ZnO, by charge", "Local modes of Si_Zn–v_Zn(0) across hosts"], "method": "Every value is calculated by DFT, and not measured, in the plane-wave PAW program VASP 6.6.1, and is in the meta-GGA r²SCAN unless it's under another method's name. The cell has 72 sites, on the lattice of r²SCAN in our DFT code, with one mean-value k-point, a cutoff of 500 eV and the PAW files O_GW_new, Si and Zn_GW. Each run began with a rough one in PBEsol. The form and spin that it starts from were the lowest at this charge in HSE06, in a search of many sites, shapes and spins in our DFT code, on an earlier build, in which this charge is stable for some Fermi levels. That leaves out states whose carrier spreads into the host's bands. Such a search misses a lower form in about 4% of cases. r²SCAN relaxed that start, and moved the light atom (Si#1) by ±0.02 Å along three axes. The other force constants began as the perfect supercell's in r²SCAN, with guessed springs for new bonds. Those that a local mode needs were then calculated, by further moves along it, until at least 95% of it lay along calculated moves. That analysis is by our own code. To compare methods, the screened hybrid HSE06 and the GGAs PBEsol and RPBE were each set to relax the defect in that cell, and to move it there along the highest of those modes, up to three (only the highest of a degenerate set), allowing for a small change in their shape. All keep that one lattice. Each method's own would change its values. There is no dispersion term, spin–orbit coupling, temperature or zero-point expansion of the lattice.", "lab_check": "For modes of heavier atoms, r²SCAN passed a check against 45 measured lines in semiconductors, with none in an oxide. It found no mode for one. Its harmonic values of the rest were 2.0% off on average and 9% at worst, and its changes between defects in one host were 8% off, with the right sign in 269 of the 270 that were over 3%. HSE06 was about 2% off, and PBEsol and RPBE 3 to 4% too low. Over both H and heavier atoms, 45 isotope shifts were 4.6% off. Most of the measured lines were read in abstracts, reviews and tables, and no mode in a gap of the host's bands was among them.", "known_error": "In 95 defects in oxides, nitrides and other crystals with wide gaps, a cell of about twice this size changed local modes by 0.5% on average and 2.6% at most, but for one that relaxed otherwise. A 2×2×2 k-mesh changed those of about 120 defects by 0.2% on average and 3% at most. Harder PAW files at 950 eV changed 115 defects' modes by 0.5% on average and 7% at most. Moving every atom changed three defects' by at most 0.2%. A mode near a band's edge can count as local in one cell and not in another, and one can be missed if it's weakly localised, above all in a gap, or if it lies mostly on a displaced neighbour. Under 1,000 cm⁻¹ HSE06's values, which come from its forces, are now and then rough. ", "definitions": "A local mode here lies outside the perfect crystal's phonon bands (over 1% above their top, or in a gap and 2.5% clear of them), and has at least 30% of its kinetic energy on the light atoms and their neighbours. The defect's other atoms may have modes of their own, which are given apart, and only where they were calculated and lie over 2% above the bands. The point group is that of the atoms within about 3 Å of the defect, to 0.05 Å. Modes that it makes degenerate are given as one, at their mean, since the cell's shape and its k-points can split them, and can lower the point group too. Wavenumbers are harmonic unless they're called anharmonic, and are for each element's commonest isotope. Whether a mode shows in infrared absorption or Raman scattering isn't calculated. A light atom's force constants and own wavenumbers are with every other atom held, along its three principal axes, and aren't lines of a spectrum. Its quartiles are those of the wavenumbers among which its kinetic energy along that axis is shared once all atoms move. Inside the host's bands these are rough, since they rest mostly on the perfect crystal's force constants, and are no sharp lines. A small v is a vacancy.", "notes": ["The partly guessed force constants suggest a further mode above the host's bands, on the defect's other atoms. It wasn't calculated, and may be false.", "It may have further local modes, whose calculation didn't settle."], "structure_in_r²SCAN": {"shape": "One Si lies on a 4-fold site of Zn, with 4 O at 1.62 to 1.67 Å. A 4-fold site of Zn is empty, 3.27 Å from the Si.", "point_group": "C1", "atoms_Å": {"Si#1": "0.000 0.000 0.000", "O#2": "1.234 0.864 -0.596", "O#3": "0.008 -1.581 -0.525", "O#4": "0.009 -0.021 1.669", "O#5": "-1.414 0.738 -0.509", "Zn#6": "1.652 2.737 0.009", "Zn#7": "1.692 0.857 -2.568"}, "largest_force_left_eV/Å": 0.007}, "electrons_in_r²SCAN": {"net_spin_μB": 0, "least_gap_within_one_spin_at_the_k_point_eV": 2.09, "energies_of_other_net_spins_above_it_unrelaxed_eV": {"2 μB": 2.18}}, "top_of_the_host's_phonon_bands_in_r²SCAN": "584 cm⁻¹, from the force constants of a perfect cell of 140 sites. Those lack the long-range field of the longest longitudinal optical waves, which may lie higher, or in a gap. Without that field a gap among the optical bands can also close, and a mode in it then isn't listed.", "local_modes": [{"r²SCAN_wavenumber_cm⁻¹": 933, "degeneracy": 1, "lies": "60% above the host's phonon bands", "motion": "It mainly stretches O#2–Si#1.", "shares_of_its_kinetic_energy": {"O#2": 0.56, "Si#1": 0.41}, "moves_for_a_longest_of_1": {"Si#1": "-0.45 -0.38 0.25", "O#2": "0.75 0.55 -0.37", "O#3": "0.02 0.13 0.03", "O#4": "0.02 0.02 -0.10"}, "changes_of_bonds_with_those_moves": {"Si#1–O#2": 1.64, "Si#1–O#3": -0.42, "Si#1–O#4": -0.35, "Si#1–O#5": -0.16}, "direction_of_Si#1's_move": "67° from the c axis", "isotopes_in_r²SCAN": [{"change": "³⁰Si in place of ²⁸Si at Si#1", "wavenumber_cm⁻¹": 921, "shift_cm⁻¹": -12.6}, {"change": "¹⁸O in place of ¹⁶O at O#2", "wavenumber_cm⁻¹": 905, "shift_cm⁻¹": -28.5}], "by_method_cm⁻¹": {"r²SCAN": 933, "HSE06": 950, "PBEsol": 908, "RPBE": 924}, "methods'_range_as_%_of_their_mean": 4.5}, {"r²SCAN_wavenumber_cm⁻¹": 815, "degeneracy": 1, "lies": "40% above the host's phonon bands", "motion": "It mainly stretches O#3–Si#1.", "shares_of_its_kinetic_energy": {"Si#1": 0.44, "O#3": 0.38, "O#4": 0.11, "O#5": 0.03}, "moves_for_a_longest_of_1": {"Si#1": "-0.20 0.61 0.50", "O#2": "0.08 0.03 -0.08", "O#3": "0.00 -0.94 -0.34", "O#4": "0.01 -0.03 -0.54", "O#5": "0.25 -0.15 0.05"}, "changes_of_bonds_with_those_moves": {"Si#1–O#2": 0.12, "Si#1–O#3": 1.74, "Si#1–O#4": -1.04, "Si#1–O#5": -0.57}, "direction_of_Si#1's_move": "52° from the c axis", "isotopes_in_r²SCAN": [{"change": "³⁰Si in place of ²⁸Si at Si#1", "wavenumber_cm⁻¹": 803, "shift_cm⁻¹": -12.0}, {"change": "¹⁸O in place of ¹⁶O at O#3", "wavenumber_cm⁻¹": 801, "shift_cm⁻¹": -13.9}], "by_method_cm⁻¹": {"r²SCAN": 815, "HSE06": 830, "PBEsol": 788, "RPBE": 809}, "methods'_range_as_%_of_their_mean": 5.2}, {"r²SCAN_wavenumber_cm⁻¹": 806, "degeneracy": 1, "lies": "38% above the host's phonon bands", "shares_of_its_kinetic_energy": {"Si#1": 0.43, "O#5": 0.28, "O#4": 0.24}, "moves_for_a_longest_of_1": {"Si#1": "0.57 -0.33 0.66", "O#2": "-0.12 -0.09 0.03", "O#3": "-0.03 0.22 0.04", "O#4": "-0.04 0.04 -0.93", "O#5": "-0.86 0.40 -0.30"}, "changes_of_bonds_with_those_moves": {"Si#1–O#2": -0.18, "Si#1–O#3": -0.33, "Si#1–O#4": -1.59, "Si#1–O#5": 1.83}, "direction_of_Si#1's_move": "45° from the c axis", "isotopes_in_r²SCAN": [{"change": "³⁰Si in place of ²⁸Si at Si#1", "wavenumber_cm⁻¹": 794, "shift_cm⁻¹": -11.4}], "by_method_cm⁻¹": {"r²SCAN": 806, "HSE06": 821, "PBEsol": 779, "RPBE": 797}, "methods'_range_as_%_of_their_mean": 5.2}, {"r²SCAN_wavenumber_cm⁻¹": 776, "degeneracy": 1, "lies": "33% above the host's phonon bands", "motion": "It's mostly a motion of other atoms, with under a tenth of its kinetic energy on Si#1.", "shares_of_its_kinetic_energy": {"O#5": 0.34, "O#4": 0.28, "O#3": 0.23, "O#2": 0.1, "Si#1": 0.05}, "moves_for_a_longest_of_1": {"Si#1": "0.26 0.07 -0.10", "O#2": "0.38 0.32 -0.21", "O#3": "-0.04 -0.79 -0.27", "O#4": "-0.02 -0.03 0.91", "O#5": "-0.88 0.39 -0.27"}, "changes_of_bonds_with_those_moves": {"Si#1–O#2": 0.26, "Si#1–O#3": 0.87, "Si#1–O#4": 1.01, "Si#1–O#5": 1.15}, "isotopes_in_r²SCAN": [{"change": "³⁰Si in place of ²⁸Si at Si#1", "wavenumber_cm⁻¹": 774, "shift_cm⁻¹": -1.4}]}, {"r²SCAN_wavenumber_cm⁻¹": 288, "degeneracy": 1, "lies": "in the gap between the host's phonon bands, from 269 to 379 cm⁻¹", "motion": "It's mostly a motion of other atoms, with under a tenth of its kinetic energy on Si#1.", "shares_of_its_kinetic_energy": {"O#2": 0.26, "O#4": 0.22, "O#3": 0.17, "Si#1": 0.07, "Zn#6": 0.07, "Zn#7": 0.07}, "moves_for_a_longest_of_1": {"Si#1": "-0.30 -0.21 0.13", "O#2": "0.32 -0.71 0.63", "O#3": "-0.79 -0.17 -0.08", "O#4": "-0.75 -0.53 0.15", "O#5": "-0.02 0.25 -0.04", "Zn#6": "0.07 0.24 0.01", "Zn#7": "0.06 0.06 -0.24"}, "isotopes_in_r²SCAN": [{"change": "³⁰Si in place of ²⁸Si at Si#1", "wavenumber_cm⁻¹": 287, "shift_cm⁻¹": -0.7}]}], "light_atoms_in_r²SCAN": [{"atom": "Si#1", "neighbours_Å": {"O#2": 1.619, "O#3": 1.666, "O#4": 1.669, "O#5": 1.674}, "principal_axes": [{"axis": "-0.64 -0.66 0.39", "force_constant_eV/Å²": 46.4, "own_wavenumber_cm⁻¹": 672, "quartiles_cm⁻¹": [270, 520, 930]}, {"axis": "-0.17 0.62 0.77", "force_constant_eV/Å²": 37.6, "own_wavenumber_cm⁻¹": 605, "quartiles_cm⁻¹": [270, 520, 820]}, {"axis": "-0.75 0.42 -0.51", "force_constant_eV/Å²": 35.9, "own_wavenumber_cm⁻¹": 590, "quartiles_cm⁻¹": [250, 490, 810]}]}], "bonds_by_method_Å": {"mean from Si#1 to O#2, O#3, O#4 and O#5": {"r²SCAN": 1.657, "HSE06": 1.653, "PBEsol": 1.669, "RPBE": 1.664}}, "host_crystal": {"primitive_cell_Å": ["3.2354 0.0000 0.0000", "-1.6177 2.8020 0.0000", "0.0000 0.0000 5.2115"], "supercell_matrices": {"72 sites": [[-1, -3, -1], [1, 3, -1], [3, 0, -1]]}}, "run_times": ["r²SCAN relaxation, force constants and local modes, in VASP, in the small cell (71 atoms): 9,999 s on 16 vCPUs (Intel Xeon).", "HSE06 relaxation and displacements, in VASP, in the small cell (71 atoms): 4,065 s on 32 vCPUs (AMD EPYC).", "PBEsol relaxation and displacements, in VASP, in the small cell (71 atoms): 932 s on 16 vCPUs (AMD EPYC).", "RPBE relaxation and displacements, in VASP, in the small cell (71 atoms): 930 s on 16 vCPUs (AMD EPYC).", "r²SCAN single point at another spin, in VASP, in the small cell (71 atoms): 268 s on 16 vCPUs (Intel Xeon)."]}